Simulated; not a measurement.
{"material": "Fm-3m CaS(100) on I-42d CdSiAs₂(110)", "family": "junctions of semiconductors and insulators", "design": {"substrate": "CdSiAs2", "film": "CaS", "fit": 1}, "method": "One abrupt interface between two stoichiometric slabs in vacuum, at 0 K, with the film strained to the substrate. Indices are on the axes of each space group's standard setting. Each crystal was relaxed beforehand in r²SCAN+rVV10 in VASP. The learned potential PET-MAD ranked its faces and endings, and with D3 chose the arrangement, and but for magnetic metals and some other magnets set the film's thinning and inner displacements and each slab's far face, which DFT holds as they are. r²SCAN+rVV10 in our DFT code (PAW, 480 eV, dipole correction) relaxed up to 6 Å on each side of the interface, and the same atoms of each slab alone, for up to three pairs of endings. The values are those of the pair with the highest work of separation less the cost of its two cuts, which is the potential's less what the bare slabs gain in DFT. Band edges are those of the unstrained bulk crystals in HSE06, plus any spin–orbit shift from r²SCAN in VASP, lined up by the atoms' potentials in each slab's middle, and followed to the interface along any field there.", "check_against_measurements": {"summary": "The valence offsets were compared with published measurements on 103 pairs, whatever face was measured, and the conduction offsets on 40, many of them derived from measured gaps. They were 0.91 and 0.93 eV off (root mean square). Half of the valence offsets were within 0.38 eV, but 19 missed by over 1 eV, and the worst by 3.9 eV. Sorted afterwards, those with a face that is said to be made neutral by a partly filled plane, or with a warning of a field, did no better than predicting no change, and those with a gap of over 6 eV were about 1.2 eV off. The work and the dipole are unchecked. About a fifth of the library was added after this comparison: most of its magnets, ordered alloys and semimetals, every crystal of over 24 atoms, and those with Pr, Nd or a noble gas.", "properties": {"valence offset": {"bar": "missed, with a mean error in a change of 0.92 eV, against a bar of 0.35 and 1.76 for predicting no change", "least_change_taken_as_resolved": "0.95 eV"}, "conduction offset": {"bar": "missed, with a mean error in a change of 0.70 eV, against a bar of 0.35 and 1.42 for predicting no change", "least_change_taken_as_resolved": "0.95 eV"}}}, "known_limit": "Our DFT code often warns that a k-mesh, which is shifted off Γ, lacks the crystal's symmetry. For 107 bulk crystals with that warning, the HSE06 gaps were within 0.1 eV of VASP's. Its effect on the slabs is untested.", "warnings": ["Nothing tests how far the two crystals would react in time, or whether this interface could be grown. Other faces, endings or oxygen contents can give very different values."], "substrate": {"formula": "CdSiAs2", "space_group": "I-42d", "lattice_lengths_A": [5.9, 5.9, 10.918], "face": "(110)", "cells_in_the_ending": 1, "outer_planes_before_relaxing": "CdSiAs, As at 0.3 Å, CdSiAs at 2.2 Å, As at 2.4 Å", "on_the_relaxed_bare_face": "each element's outermost atom lies at a depth of 0.0 Å for As, 0.9 Å for Cd and 1.0 Å for Si", "hse06_gap_eV": 1.45, "r2scan_rvv10_gap_without_spin_orbit_coupling_eV": 1.13, "spin_orbit_coupling_included": true, "bare_ionisation_energy_eV": 5.32, "bare_electron_affinity_eV": 3.87}, "film": {"formula": "CaS", "space_group": "Fm-3m", "lattice_lengths_A": [5.684, 5.684, 5.684], "face": "(100)", "cells_in_the_ending": 1, "outer_planes_before_relaxing": "CaS, CaS at 2.8 Å", "on_the_relaxed_bare_face": "each element's outermost atom lies at a depth of 0.0 Å for S and 0.1 Å for Ca", "note": "The lattice lengths are the unstrained crystal's, and the bare levels the strained film's.", "hse06_gap_eV": 3.4, "r2scan_rvv10_gap_without_spin_orbit_coupling_eV": 2.75, "spin_orbit_coupling_included": false, "bare_ionisation_energy_eV": 5.48, "bare_electron_affinity_eV": 2.08}, "fit": "8 cells of CaS(100) on 3 of CdSiAs₂(110), with [01-1] along [1-10], in 136.6 Å² and 244 atoms; the film is strained by +3.8% and +1.9% in the plane and −0.9% along its normal", "values": {"valence_offset_eV": -1.76, "conduction_offset_eV": 0.19, "work_of_separation_J_per_m2": 0.53, "shortest_distance_across_A": 2.28, "interface_dipole_eV": -1.6, "alignment": "straddling (type I), with the lower conduction edge in CdSiAs₂ and the higher valence edge in CdSiAs₂"}, "standard_errors": {}, "definitions": {"valence_offset_eV": "The film's valence edge less the substrate's.", "conduction_offset_eV": "The film's conduction edge less the substrate's.", "work_of_separation_J_per_m2": "The energy to part the interface into two relaxed slabs, with the film still strained.", "shortest_distance_across_A": "The shortest distance between an atom of the substrate and one of the film.", "interface_dipole_eV": "How far joining raises the film's levels against the substrate's, from where a common vacuum level puts them."}, "search": ["the learned potential PET-MAD, with D3's dispersion, relaxed 32 placings, and has a work of separation of 0.55 J/m² for this one", "CdSiAs₂ ends, before relaxing and in one cell of its face, in CdSiAs, As at 0.3 Å, CdSiAs at 2.2 Å, As at 2.4 Å", "CaS ends, before relaxing and in one cell of its face, in CaS, CaS at 2.8 Å"], "other_endings": [], "bonding": "shortest distance across 2.28 Å (S–Si, the film's atom first); contacts within 1.17 times their covalent radii and 0.7 Å of both atoms' shortest: S–Si 1.5 per nm² at 2.28–2.33 Å, Ca–As 5.1 per nm² at 2.77–3.43 Å, S–Cd 1.5 per nm² at 2.83–2.88 Å", "structure": {"cell_A": [[5.066, 6.629, 0.0], [-15.546, 6.629, 0.0], [0.0, 0.0, 56.0]], "symbols": "As Cd Si As As Cd Si As As Cd Si As As Cd Si As As Cd Si As As Cd Si As As Cd Si As As Cd Si As As Cd Si As As Cd Si As As Cd Si As As Cd Si As As Cd Si As As Cd Si As As Cd Si As As Cd Si As As Cd Si As As Cd Si As As Cd Si As As Cd Si As As Cd Si As As Cd Si As As Cd Si As As Cd Si As As Cd Si As As Cd Si As As Cd Si As As Cd Si As As Cd Si As As Cd Si As As Cd Si As As Cd Si As As Cd Si As Ca S Ca S Ca S Ca S Ca S Ca S Ca S Ca S Ca S Ca S Ca S Ca S Ca S Ca S Ca S Ca S Ca S Ca S Ca S Ca S Ca S Ca S Ca S Ca S Ca S Ca S Ca S Ca S Ca S Ca S Ca S Ca S Ca S Ca S Ca S Ca S Ca S Ca S Ca S Ca S Ca S Ca S Ca S Ca S Ca S Ca S Ca S Ca S Ca S Ca S Ca S Ca S Ca S Ca S Ca S Ca S", "substrate_atoms": 132, "positions_from_the_learned_potential_A": [[-11.06, 6.02, 7.47], [-6.46, 10.22, 8.37], [-9.18, 6.77, 8.42], [-8.86, 9.07, 7.97], [-9.47, 12.35, 9.85], [-12.01, 6.61, 9.94], [-7.81, 3.35, 10.01], [-4.97, 9.23, 10.27], [-8.43, 9.27, 11.96], [-8.66, 6.65, 12.15], [-6.17, 9.94, 12.16], [-11.12, 5.67, 12.29], [-5.16, 8.98, 14.05], [-9.58, 9.94, 14.22], [-5.24, 6.63, 14.22], [-9.29, 12.56, 14.39], [-10.92, 5.93, 16.14], [-6.14, 9.94, 16.31], [-8.68, 6.63, 16.31], [-8.6, 8.98, 16.48], [-9.5, 12.3, 18.23], [-5.24, 6.63, 18.39], [-9.58, 9.94, 18.39], [-4.96, 9.25, 18.56], [-8.39, 9.25, 20.31], [-8.68, 6.63, 20.48], [-6.14, 9.94, 20.48], [-11.13, 5.67, 20.65], [-5.16, 8.98, 22.4], [-9.58, 9.94, 22.57], [-5.24, 6.63, 22.57], [-9.29, 12.56, 22.73], [-10.85, 5.85, 24.39], [-6.09, 9.87, 24.78], [-8.64, 6.64, 24.67], [-8.57, 8.99, 24.79], [-9.47, 12.33, 26.51], [-12.1, 6.65, 26.47], [-9.62, 9.98, 26.66], [-5.05, 9.25, 27.18], [-8.58, 9.41, 28.66], [-9.02, 6.79, 28.76], [-6.42, 10.3, 28.92], [-11.46, 5.93, 28.82], [2.68, 6.02, 7.47], [2.22, 3.59, 8.37], [4.56, 6.77, 8.42], [-0.19, 2.44, 7.97], [-0.79, 5.72, 9.85], [1.73, 6.61, 9.94], [-9.61, 9.98, 10.01], [-11.84, 9.23, 10.27], [0.25, 2.64, 11.96], [-15.53, 6.65, 12.15], [2.5, 3.31, 12.16], [2.62, 5.67, 12.29], [-12.03, 8.98, 14.05], [-0.9, 3.31, 14.22], [-12.11, 6.63, 14.22], [-0.62, 5.93, 14.39], [2.82, 5.93, 16.14], [2.53, 3.31, 16.31], [5.07, 6.63, 16.31], [0.08, 2.35, 16.48], [-0.82, 5.67, 18.23], [-12.11, 6.63, 18.39], [-0.9, 3.31, 18.39], [-11.83, 9.25, 18.56], [0.28, 2.62, 20.31], [5.07, 6.63, 20.48], [2.53, 3.31, 20.48], [2.61, 5.67, 20.65], [-12.03, 8.98, 22.4], [-0.9, 3.31, 22.57], [-12.11, 6.63, 22.57], [-0.62, 5.93, 22.73], [2.85, 5.91, 24.42], [-13.01, 9.92, 24.69], [0.0, 0.02, 24.63], [0.07, 2.38, 24.81], [-0.74, 5.66, 26.5], [1.72, 6.54, 26.67], [-0.85, 3.31, 26.78], [-11.82, 9.23, 26.93], [0.33, 2.64, 28.71], [-10.49, 13.22, 28.79], [2.57, 3.48, 28.82], [2.57, 5.77, 28.93], [-4.19, 6.02, 7.47], [-4.65, 3.59, 8.37], [-2.31, 6.77, 8.42], [-1.99, 9.07, 7.97], [-7.66, 5.72, 9.85], [-5.14, 6.61, 9.94], [-0.94, 3.35, 10.01], [-3.17, 2.6, 10.27], [-1.56, 9.27, 11.96], [-1.79, 6.65, 12.15], [-4.37, 3.31, 12.16], [-4.25, 5.67, 12.29], [-3.36, 2.35, 14.05], [-2.71, 9.94, 14.22], [1.63, 6.63, 14.22], [-7.49, 5.93, 14.39], [-4.05, 5.93, 16.14], [-4.34, 3.31, 16.31], [-1.8, 6.63, 16.31], [-1.72, 8.98, 16.48], [-7.69, 5.67, 18.23], [1.63, 6.63, 18.39], [-2.71, 9.94, 18.39], [-3.15, 2.62, 18.56], [-1.52, 9.25, 20.31], [-1.8, 6.63, 20.48], [-4.34, 3.31, 20.48], [-4.26, 5.67, 20.65], [-3.36, 2.35, 22.4], [-2.71, 9.94, 22.57], [1.63, 6.63, 22.57], [-7.49, 5.93, 22.73], [-4.07, 5.92, 24.49], [-4.36, 3.29, 24.64], [-1.81, 6.63, 24.63], [-1.78, 9.0, 24.86], [-7.72, 5.7, 26.65], [-5.25, 6.65, 26.74], [-2.81, 9.96, 26.8], [-3.13, 2.57, 26.92], [-6.67, 2.86, 28.8], [-2.02, 6.89, 28.38], [-4.55, 3.76, 28.28], [-4.26, 5.82, 29.13], [2.93, 5.63, 48.44], [-2.5, 1.9, 48.53], [-2.49, 1.91, 45.72], [2.93, 5.63, 45.68], [2.93, 5.63, 42.88], [-2.5, 1.9, 42.88], [-2.5, 1.9, 40.07], [2.93, 5.63, 40.07], [2.93, 5.63, 37.25], [-2.5, 1.9, 37.25], [-2.53, 1.93, 34.46], [2.96, 5.58, 34.45], [2.78, 5.79, 31.69], [-2.57, 1.96, 31.69], [0.4, 2.32, 48.44], [0.04, 5.22, 48.53], [0.04, 5.22, 45.72], [0.39, 2.32, 45.68], [0.4, 2.32, 42.88], [0.04, 5.22, 42.88], [0.04, 5.22, 40.07], [0.4, 2.32, 40.07], [0.4, 2.32, 37.25], [0.04, 5.22, 37.25], [0.0, 5.23, 34.46], [0.45, 2.31, 34.41], [0.18, 2.44, 31.61], [-0.06, 5.27, 31.74], [-0.32, 8.12, 48.44], [-5.75, 4.39, 48.53], [-5.75, 4.39, 45.72], [-0.33, 8.12, 45.68], [-0.32, 8.12, 42.88], [-5.75, 4.39, 42.88], [-5.75, 4.39, 40.07], [-0.32, 8.12, 40.07], [-0.32, 8.12, 37.25], [-5.75, 4.39, 37.25], [-5.74, 4.37, 34.52], [-0.32, 8.11, 34.5], [-0.34, 8.12, 31.72], [-5.72, 4.31, 31.86], [-2.86, 4.8, 48.44], [-3.22, 7.71, 48.53], [-3.21, 7.71, 45.72], [-2.86, 4.8, 45.68], [-2.86, 4.8, 42.88], [-3.22, 7.7, 42.88], [-3.22, 7.7, 40.07], [-2.86, 4.8, 40.07], [-2.86, 4.8, 37.25], [-3.22, 7.7, 37.25], [-3.2, 7.7, 34.47], [-2.87, 4.8, 34.5], [-2.87, 4.81, 31.71], [-3.17, 7.71, 31.75], [-8.64, 3.97, 48.44], [-9.0, 6.88, 48.53], [-9.0, 6.88, 45.72], [-8.65, 3.98, 45.68], [-8.64, 3.98, 42.88], [-9.0, 6.88, 42.88], [-9.0, 6.88, 40.07], [-8.64, 3.98, 40.07], [-8.64, 3.98, 37.25], [-9.0, 6.88, 37.25], [-8.97, 6.86, 34.37], [-8.71, 3.99, 34.41], [-8.42, 3.88, 31.58], [-8.88, 6.82, 31.56], [-6.11, 7.29, 48.44], [-6.47, 10.19, 48.53], [-6.47, 10.19, 45.72], [-6.11, 7.29, 45.68], [-6.11, 7.29, 42.88], [-6.47, 10.19, 42.88], [-6.47, 10.19, 40.07], [-6.11, 7.29, 40.07], [-6.11, 7.29, 37.25], [-6.47, 10.19, 37.25], [-6.44, 10.16, 34.44], [-6.12, 7.34, 34.41], [-5.95, 7.07, 31.59], [-6.26, 9.94, 31.16], [-11.9, 6.46, 48.44], [-12.26, 9.36, 48.53], [-12.25, 9.36, 45.72], [-11.9, 6.46, 45.68], [-11.9, 6.46, 42.88], [-12.26, 9.36, 42.88], [-12.26, 9.36, 40.07], [-11.9, 6.46, 40.07], [-11.9, 6.46, 37.25], [-12.26, 9.36, 37.25], [-12.27, 9.38, 34.49], [-11.89, 6.47, 34.34], [-11.93, 6.51, 31.52], [-12.34, 9.39, 30.92], [-9.36, 9.78, 48.44], [-9.72, 12.68, 48.53], [-9.72, 12.68, 45.72], [-9.37, 9.78, 45.68], [-9.36, 9.78, 42.88], [-9.72, 12.68, 42.88], [-9.72, 12.68, 40.07], [-9.36, 9.78, 40.07], [-9.36, 9.78, 37.25], [-9.72, 12.68, 37.25], [-9.73, 12.69, 34.36], [-9.37, 9.78, 34.3], [-9.39, 9.8, 31.44], [-9.73, 12.69, 31.51]], "relaxed_positions_A": [[-11.06, 6.02, 7.47], [-6.46, 10.22, 8.37], [-9.18, 6.77, 8.42], [-8.86, 9.07, 7.97], [-9.47, 12.35, 9.85], [-12.01, 6.61, 9.94], [-7.81, 3.35, 10.01], [-4.97, 9.23, 10.27], [-8.43, 9.27, 11.96], [-8.66, 6.65, 12.15], [-6.17, 9.94, 12.16], [-11.12, 5.67, 12.29], [-5.16, 8.98, 14.05], [-9.58, 9.94, 14.22], [-5.24, 6.63, 14.22], [-9.29, 12.56, 14.39], [-10.92, 5.93, 16.14], [-6.14, 9.94, 16.31], [-8.68, 6.63, 16.31], [-8.6, 8.98, 16.48], [-9.5, 12.3, 18.23], [-5.24, 6.63, 18.39], [-9.58, 9.94, 18.39], [-4.96, 9.25, 18.56], [-8.39, 9.25, 20.31], [-8.68, 6.63, 20.48], [-6.14, 9.94, 20.48], [-11.13, 5.67, 20.65], [-5.16, 8.98, 22.4], [-9.58, 9.94, 22.57], [-5.24, 6.63, 22.57], [-9.29, 12.56, 22.73], [-10.86, 5.85, 24.4], [-6.1, 9.87, 24.77], [-8.65, 6.63, 24.66], [-8.58, 8.98, 24.79], [-9.49, 12.33, 26.53], [-12.13, 6.67, 26.47], [-9.62, 9.98, 26.66], [-5.04, 9.26, 27.18], [-8.57, 9.41, 28.66], [-9.03, 6.79, 28.75], [-6.41, 10.3, 28.93], [-11.47, 5.92, 28.82], [2.68, 6.02, 7.47], [2.22, 3.59, 8.37], [4.56, 6.77, 8.42], [-0.19, 2.44, 7.97], [-0.79, 5.72, 9.85], [1.73, 6.61, 9.94], [-9.61, 9.98, 10.01], [-11.84, 9.23, 10.27], [0.25, 2.64, 11.96], [-15.53, 6.65, 12.15], [2.5, 3.31, 12.16], [2.62, 5.67, 12.29], [-12.03, 8.98, 14.05], [-0.9, 3.31, 14.22], [-12.11, 6.63, 14.22], [-0.62, 5.93, 14.39], [2.82, 5.93, 16.14], [2.53, 3.31, 16.31], [5.07, 6.63, 16.31], [0.08, 2.35, 16.48], [-0.82, 5.67, 18.23], [-12.11, 6.63, 18.39], [-0.9, 3.31, 18.39], [-11.83, 9.25, 18.56], [0.28, 2.62, 20.31], [5.07, 6.63, 20.48], [2.53, 3.31, 20.48], [2.61, 5.67, 20.65], [-12.03, 8.98, 22.4], [-0.9, 3.31, 22.57], [-12.11, 6.63, 22.57], [-0.62, 5.93, 22.73], [2.85, 5.91, 24.42], [-13.02, 9.92, 24.69], [0.0, 0.02, 24.64], [0.06, 2.37, 24.82], [-0.75, 5.67, 26.52], [1.72, 6.56, 26.66], [-0.85, 3.31, 26.79], [-11.82, 9.23, 26.94], [0.32, 2.65, 28.72], [-10.52, 13.22, 28.81], [2.57, 3.48, 28.81], [2.53, 5.77, 28.95], [-4.19, 6.02, 7.47], [-4.65, 3.59, 8.37], [-2.31, 6.77, 8.42], [-1.99, 9.07, 7.97], [-7.66, 5.72, 9.85], [-5.14, 6.61, 9.94], [-0.94, 3.35, 10.01], [-3.17, 2.6, 10.27], [-1.56, 9.27, 11.96], [-1.79, 6.65, 12.15], [-4.37, 3.31, 12.16], [-4.25, 5.67, 12.29], [-3.36, 2.35, 14.05], [-2.71, 9.94, 14.22], [1.63, 6.63, 14.22], [-7.49, 5.93, 14.39], [-4.05, 5.93, 16.14], [-4.34, 3.31, 16.31], [-1.8, 6.63, 16.31], [-1.72, 8.98, 16.48], [-7.69, 5.67, 18.23], [1.63, 6.63, 18.39], [-2.71, 9.94, 18.39], [-3.15, 2.62, 18.56], [-1.52, 9.25, 20.31], [-1.8, 6.63, 20.48], [-4.34, 3.31, 20.48], [-4.26, 5.67, 20.65], [-3.36, 2.35, 22.4], [-2.71, 9.94, 22.57], [1.63, 6.63, 22.57], [-7.49, 5.93, 22.73], [-4.06, 5.92, 24.49], [-4.38, 3.29, 24.65], [-1.81, 6.63, 24.64], [-1.79, 8.99, 24.86], [-7.73, 5.7, 26.65], [-5.26, 6.66, 26.72], [-2.8, 9.96, 26.8], [-3.12, 2.58, 26.93], [-6.67, 2.87, 28.8], [-2.05, 6.9, 28.39], [-4.55, 3.77, 28.28], [-4.32, 5.84, 29.12], [2.94, 5.63, 48.45], [-2.49, 1.9, 48.54], [-2.49, 1.9, 45.73], [2.93, 5.63, 45.69], [2.93, 5.63, 42.89], [-2.49, 1.9, 42.89], [-2.49, 1.9, 40.08], [2.93, 5.63, 40.08], [2.93, 5.63, 37.26], [-2.49, 1.9, 37.26], [-2.52, 1.93, 34.46], [2.96, 5.58, 34.47], [2.8, 5.79, 31.7], [-2.56, 1.96, 31.72], [0.4, 2.31, 48.45], [0.04, 5.22, 48.54], [0.04, 5.22, 45.73], [0.4, 2.32, 45.69], [0.4, 2.31, 42.89], [0.04, 5.22, 42.89], [0.04, 5.22, 40.08], [0.4, 2.31, 40.08], [0.4, 2.31, 37.26], [0.04, 5.22, 37.26], [0.0, 5.23, 34.47], [0.46, 2.31, 34.43], [0.19, 2.44, 31.61], [-0.06, 5.27, 31.76], [-0.32, 8.12, 48.45], [-5.74, 4.39, 48.54], [-5.74, 4.39, 45.73], [-0.32, 8.12, 45.69], [-0.32, 8.12, 42.89], [-5.75, 4.39, 42.89], [-5.75, 4.39, 40.08], [-0.32, 8.12, 40.08], [-0.32, 8.12, 37.26], [-5.75, 4.39, 37.26], [-5.74, 4.37, 34.52], [-0.31, 8.11, 34.52], [-0.33, 8.11, 31.73], [-5.71, 4.3, 31.88], [-2.85, 4.8, 48.45], [-3.21, 7.7, 48.54], [-3.21, 7.7, 45.73], [-2.85, 4.8, 45.69], [-2.85, 4.8, 42.89], [-3.21, 7.7, 42.89], [-3.21, 7.7, 40.08], [-2.85, 4.8, 40.08], [-2.85, 4.8, 37.26], [-3.21, 7.7, 37.26], [-3.2, 7.7, 34.47], [-2.86, 4.8, 34.52], [-2.87, 4.81, 31.71], [-3.15, 7.7, 31.76], [-8.64, 3.97, 48.45], [-9.0, 6.87, 48.54], [-9.0, 6.87, 45.73], [-8.64, 3.97, 45.69], [-8.64, 3.97, 42.89], [-9.0, 6.87, 42.89], [-9.0, 6.87, 40.08], [-8.64, 3.97, 40.08], [-8.64, 3.97, 37.26], [-9.0, 6.87, 37.26], [-8.96, 6.85, 34.37], [-8.7, 3.98, 34.43], [-8.42, 3.88, 31.58], [-8.87, 6.81, 31.57], [-6.1, 7.29, 48.45], [-6.46, 10.19, 48.54], [-6.46, 10.19, 45.73], [-6.11, 7.29, 45.69], [-6.11, 7.29, 42.89], [-6.47, 10.19, 42.89], [-6.47, 10.19, 40.08], [-6.11, 7.29, 40.08], [-6.11, 7.29, 37.26], [-6.47, 10.19, 37.26], [-6.44, 10.16, 34.43], [-6.11, 7.33, 34.43], [-5.95, 7.06, 31.59], [-6.25, 9.93, 31.17], [-11.89, 6.46, 48.45], [-12.25, 9.36, 48.54], [-12.25, 9.36, 45.73], [-11.89, 6.46, 45.69], [-11.89, 6.46, 42.89], [-12.25, 9.36, 42.89], [-12.25, 9.36, 40.08], [-11.89, 6.46, 40.08], [-11.89, 6.46, 37.26], [-12.25, 9.36, 37.26], [-12.27, 9.37, 34.49], [-11.89, 6.47, 34.35], [-11.93, 6.51, 31.52], [-12.34, 9.41, 30.93], [-9.36, 9.77, 48.45], [-9.72, 12.67, 48.54], [-9.72, 12.68, 45.73], [-9.36, 9.77, 45.69], [-9.36, 9.77, 42.89], [-9.72, 12.67, 42.89], [-9.72, 12.67, 40.08], [-9.36, 9.77, 40.08], [-9.36, 9.77, 37.26], [-9.72, 12.67, 37.26], [-9.73, 12.69, 34.37], [-9.37, 9.77, 34.31], [-9.39, 9.8, 31.44], [-9.72, 12.69, 31.53]], "largest_force_eV_per_A": 0.032}, "run_times": ["structure search with the learned potential PET-MAD and D3 (244 atoms): 518 s on 16 vCPUs (AMD EPYC).", "r²SCAN+rVV10 potentials and edges of a bulk crystal in our DFT code, 2 runs (2 to 8 atoms): 4 to 9 s each on 16 vCPUs (AMD EPYC, Intel Xeon).", "HSE06 band edges of a bulk crystal in our DFT code, 2 runs (2 to 8 atoms): 10 to 12 s each on 16 vCPUs (AMD EPYC, Intel Xeon).", "r²SCAN+rVV10 relaxation of a slab in our DFT code, 3 runs (112 to 244 atoms): 125 to 1,372 s each on 16 vCPUs (Intel Xeon).", "r²SCAN+rVV10 single point of a slab in our DFT code (244 atoms): 332 s on 60 vCPUs (Intel Xeon).", "r²SCAN+rVV10 single point of a slab in our DFT code, 2 runs (112 to 132 atoms): 127 to 375 s each on 16 vCPUs (Intel Xeon)."]}